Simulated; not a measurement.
{"material": "C2/m HgCdO₂(100) on Pnnm RuAs₂(010)", "family": "junctions of semiconductors and insulators", "design": {"substrate": "RuAs2", "film": "HgCdO2", "fit": 1}, "method": "One abrupt interface between two stoichiometric slabs in vacuum, at 0 K, with the film strained to the substrate. Indices are on the axes of each space group's standard setting. Each crystal was relaxed beforehand in r²SCAN+rVV10 in VASP. The learned potential PET-MAD ranked its faces and endings, and with D3 chose the arrangement, and but for magnetic metals and some other magnets set the film's thinning and inner displacements and each slab's far face, which DFT holds as they are. r²SCAN+rVV10 in our DFT code (PAW, 480 eV, dipole correction) relaxed up to 6 Å on each side of the interface, and the same atoms of each slab alone, for up to three pairs of endings. The values are those of the pair with the highest work of separation less the cost of its two cuts, which is the potential's less what the bare slabs gain in DFT. Band edges are those of the unstrained bulk crystals in HSE06, plus any spin–orbit shift from r²SCAN in VASP, lined up by the atoms' potentials in each slab's middle, and followed to the interface along any field there.", "check_against_measurements": {"summary": "The valence offsets were compared with published measurements on 103 pairs, whatever face was measured, and the conduction offsets on 40, many of them derived from measured gaps. They were 0.91 and 0.93 eV off (root mean square). Half of the valence offsets were within 0.38 eV, but 19 missed by over 1 eV, and the worst by 3.9 eV. Sorted afterwards, those with a face that is said to be made neutral by a partly filled plane, or with a warning of a field, did no better than predicting no change, and those with a gap of over 6 eV were about 1.2 eV off. The work and the dipole are unchecked. About a fifth of the library was added after this comparison: most of its magnets, ordered alloys and semimetals, every crystal of over 24 atoms, and those with Pr, Nd or a noble gas.", "properties": {"valence offset": {"bar": "missed, with a mean error in a change of 0.92 eV, against a bar of 0.35 and 1.76 for predicting no change", "least_change_taken_as_resolved": "0.95 eV"}, "conduction offset": {"bar": "missed, with a mean error in a change of 0.70 eV, against a bar of 0.35 and 1.42 for predicting no change", "least_change_taken_as_resolved": "0.95 eV"}}}, "known_limit": "Our DFT code often warns that a k-mesh, which is shifted off Γ, lacks the crystal's symmetry. For 107 bulk crystals with that warning, the HSE06 gaps were within 0.1 eV of VASP's. Its effect on the slabs is untested.", "warnings": ["Nothing tests how far the two crystals would react in time, or whether this interface could be grown. Other faces, endings or oxygen contents can give very different values."], "caution": "Some of these results are doubtful; see the notes after them.", "substrate": {"formula": "RuAs2", "space_group": "Pnnm", "lattice_lengths_A": [5.427, 6.193, 2.992], "face": "(010)", "cells_in_the_ending": 1, "outer_planes_before_relaxing": "As, Ru at 0.8 Å, As at 1.7 Å", "on_the_relaxed_bare_face": "each element's outermost atom lies at a depth of 0.0 Å for As and 1.0 Å for Ru", "hse06_gap_eV": 1.0, "r2scan_rvv10_gap_without_spin_orbit_coupling_eV": 0.62, "spin_orbit_coupling_included": true, "bare_ionisation_energy_eV": 5.89, "bare_electron_affinity_eV": 4.89}, "film": {"formula": "HgCdO2", "space_group": "C2/m", "lattice_lengths_A": [6.019, 3.463, 6.466], "face": "(100)", "cells_in_the_ending": 1, "outer_planes_before_relaxing": "O, HgCd at 0.7 Å, O at 1.4 Å, O at 2.9 Å", "on_the_relaxed_bare_face": "each element's outermost atom lies at a depth of 0.0 Å for O, 0.7 Å for Hg and 0.8 Å for Cd", "note": "The lattice lengths are the unstrained crystal's, and the bare levels the strained film's.", "hse06_gap_eV": 1.85, "r2scan_rvv10_gap_without_spin_orbit_coupling_eV": 0.79, "spin_orbit_coupling_included": true, "bare_ionisation_energy_eV": 6.65, "bare_electron_affinity_eV": 4.8}, "fit": "3 cells of HgCdO₂(100) on 4 of RuAs₂(010), with [001] along [101], in 64.9 Å² and 192 atoms; the film is strained by +1.6% and −4.9% in the plane and +2.8% along its normal", "values": {"valence_offset_eV": -0.89, "conduction_offset_eV": -0.03, "work_of_separation_J_per_m2": 1.11, "shortest_distance_across_A": 1.71, "interface_dipole_eV": -0.12, "alignment": "between types I and II, as the two conduction edges are nearly level"}, "standard_errors": {}, "definitions": {"valence_offset_eV": "The film's valence edge less the substrate's.", "conduction_offset_eV": "The film's conduction edge less the substrate's.", "work_of_separation_J_per_m2": "The energy to part the interface into two relaxed slabs, with the film still strained.", "shortest_distance_across_A": "The shortest distance between an atom of the substrate and one of the film.", "interface_dipole_eV": "How far joining raises the film's levels against the substrate's, from where a common vacuum level puts them."}, "search": ["the learned potential PET-MAD, with D3's dispersion, relaxed 32 placings, and has a work of separation of 1.25 J/m² for this one", "RuAs₂ ends, before relaxing and in one cell of its face, in As, Ru at 0.8 Å, As at 1.7 Å", "HgCdO₂ ends, before relaxing and in one cell of its face, in O, HgCd at 0.7 Å, O at 1.4 Å, O at 2.9 Å"], "other_endings": [], "bonding": "shortest distance across 1.71 Å (O–As, the film's atom first); contacts within 1.17 times their covalent radii and 0.7 Å of both atoms' shortest: O–As 3.1 per nm² at 1.71–1.80 Å, O–Ru 1.5 per nm² at 2.43 Å, Hg–Ru 1.5 per nm² at 2.65 Å, Cd–Ru 1.5 per nm² at 3.27 Å", "structure": {"cell_A": [[2.992, 5.427, 0.0], [-8.975, 5.427, 0.0], [0.0, 0.0, 60.48]], "symbols": "As Ru As As Ru As As Ru As As Ru As As Ru As As Ru As As Ru As As Ru As As Ru As As Ru As As Ru As As Ru As As Ru As As Ru As As Ru As As Ru As As Ru As As Ru As As Ru As As Ru As As Ru As As Ru As As Ru As As Ru As As Ru As As Ru As As Ru As As Ru As As Ru As As Ru As As Ru As As Ru As O Hg Cd O O Hg Cd O O Hg Cd O O Hg Cd O O Hg Cd O O Hg Cd O O Hg Cd O O Hg Cd O O Hg Cd O O Hg Cd O O Hg Cd O O Hg Cd O O Hg Cd O O Hg Cd O O Hg Cd O O Hg Cd O O Hg Cd O O Hg Cd O O Hg Cd O O Hg Cd O O Hg Cd O O Hg Cd O O Hg Cd O O Hg Cd O", "substrate_atoms": 96, "positions_from_the_learned_potential_A": [[-5.98, 9.95, 6.61], [-4.49, 8.22, 7.56], [-5.98, 6.39, 8.27], [-4.48, 9.08, 9.74], [-5.98, 5.44, 10.55], [-4.48, 7.2, 11.38], [-5.98, 9.93, 12.81], [-4.49, 8.14, 13.64], [-5.98, 6.35, 14.47], [-4.49, 9.07, 15.91], [-5.98, 5.43, 16.74], [-4.49, 7.22, 17.56], [-5.98, 9.93, 19.0], [-4.49, 8.14, 19.83], [-5.98, 6.35, 20.66], [-4.49, 9.07, 22.1], [-5.98, 5.43, 22.93], [-4.49, 7.22, 23.76], [-5.98, 9.94, 25.2], [-4.49, 8.15, 26.02], [-5.99, 6.37, 26.83], [-4.46, 9.09, 28.3], [-5.99, 5.5, 29.03], [-4.54, 7.21, 29.93], [-5.98, 4.52, 6.61], [-4.49, 2.79, 7.56], [-2.98, 6.39, 8.27], [-4.48, 3.65, 9.74], [-2.99, 5.44, 10.55], [-1.49, 7.2, 11.38], [-5.98, 4.5, 12.81], [-1.5, 8.14, 13.64], [-2.99, 6.35, 14.47], [-4.49, 3.64, 15.91], [-2.99, 5.43, 16.74], [-1.5, 7.22, 17.56], [-5.98, 4.5, 19.0], [-1.5, 8.14, 19.83], [-2.99, 6.35, 20.66], [-4.49, 3.64, 22.1], [-2.99, 5.43, 22.93], [-1.5, 7.22, 23.76], [-5.99, 4.49, 25.18], [-4.49, 2.72, 26.01], [-2.99, 6.36, 26.83], [-4.51, 3.75, 28.22], [-3.03, 5.49, 29.03], [-1.55, 7.25, 29.71], [0.0, 4.52, 6.61], [1.5, 2.79, 7.56], [0.01, 0.96, 8.27], [1.5, 3.65, 9.74], [-8.97, 5.44, 10.55], [-7.47, 7.2, 11.38], [0.0, 4.5, 12.81], [1.5, 2.71, 13.64], [0.0, 0.93, 14.47], [1.5, 3.64, 15.91], [0.0, 0.0, 16.74], [-7.48, 7.22, 17.56], [0.0, 4.5, 19.0], [1.5, 2.71, 19.83], [0.0, 0.93, 20.66], [1.5, 3.64, 22.1], [0.0, 0.0, 22.93], [-7.48, 7.22, 23.76], [-0.0, 4.5, 25.18], [1.5, 2.74, 26.01], [0.02, 0.92, 26.87], [1.52, 3.7, 28.28], [-8.88, 5.47, 29.12], [-7.42, 7.29, 29.88], [-2.99, 4.52, 6.61], [-1.5, 2.79, 7.56], [0.01, 6.39, 8.27], [-1.49, 3.65, 9.74], [0.01, 5.44, 10.55], [-1.49, 1.77, 11.38], [-2.99, 4.5, 12.81], [-1.5, 2.71, 13.64], [-0.0, 6.35, 14.47], [-1.5, 3.64, 15.91], [0.0, 5.43, 16.74], [-1.5, 1.79, 17.56], [-2.99, 4.5, 19.0], [-1.5, 2.71, 19.83], [-0.0, 6.35, 20.66], [-1.5, 3.64, 22.1], [0.0, 5.43, 22.93], [-1.5, 1.79, 23.76], [-2.99, 4.49, 25.18], [-1.5, 2.71, 26.02], [0.0, 6.34, 26.83], [-1.53, 3.7, 28.24], [-0.05, 5.45, 29.08], [-1.51, 1.73, 29.68], [-3.43, 2.48, 53.87], [-2.58, 4.1, 53.18], [0.48, 6.02, 53.11], [-1.72, 5.75, 52.5], [0.8, 6.52, 50.92], [-1.37, 2.7, 50.17], [-1.38, 6.31, 50.23], [-0.54, 4.33, 49.45], [-0.92, 6.97, 48.03], [-3.12, 3.18, 47.27], [-0.14, 4.99, 47.27], [-2.34, 4.82, 46.5], [0.22, 5.44, 45.04], [-1.98, 1.64, 44.27], [-1.98, 5.26, 44.27], [-1.19, 3.28, 43.51], [-1.62, 5.71, 42.04], [-0.83, 7.35, 41.28], [-0.83, 3.73, 41.28], [-3.03, 3.56, 40.51], [-0.47, 4.17, 39.05], [0.32, 5.81, 38.28], [-2.67, 4.0, 38.28], [-1.88, 2.02, 37.52], [-2.34, 4.68, 36.09], [-1.45, 6.25, 35.3], [-1.4, 2.7, 35.42], [-3.6, 2.46, 34.59], [-0.81, 3.67, 33.45], [-0.22, 4.64, 31.59], [-2.93, 3.32, 32.68], [-1.6, 2.21, 31.33], [-6.42, 4.29, 53.87], [-5.57, 5.91, 53.18], [-2.52, 7.83, 53.11], [-4.71, 7.56, 52.5], [-2.19, 8.33, 50.92], [-4.36, 4.51, 50.17], [-4.37, 8.12, 50.23], [-3.53, 6.13, 49.45], [-3.92, 8.78, 48.03], [-6.12, 4.99, 47.27], [-3.13, 6.8, 47.27], [-5.33, 6.63, 46.5], [-2.77, 7.24, 45.04], [-4.97, 3.45, 44.27], [-4.97, 7.07, 44.27], [-4.18, 5.09, 43.51], [-4.61, 7.52, 42.04], [-3.82, 9.15, 41.28], [-3.82, 5.54, 41.28], [-6.02, 5.36, 40.51], [-3.46, 5.98, 39.05], [-2.67, 7.62, 38.28], [-5.67, 5.81, 38.28], [-4.88, 3.83, 37.52], [-5.23, 6.49, 36.07], [-4.46, 8.08, 35.19], [-4.5, 4.46, 35.35], [-6.64, 4.28, 34.36], [-4.16, 5.14, 33.09], [-2.99, 6.6, 32.38], [-6.27, 5.13, 32.29], [-1.71, 7.92, 31.41], [-0.44, 0.67, 53.87], [0.42, 2.29, 53.18], [-5.51, 9.64, 53.11], [1.27, 3.94, 52.5], [-5.18, 10.13, 50.92], [-7.35, 6.32, 50.17], [1.62, 4.5, 50.23], [-6.52, 7.94, 49.45], [2.07, 5.16, 48.03], [-0.13, 1.37, 47.27], [-6.12, 8.61, 47.27], [0.65, 3.01, 46.5], [-5.76, 9.05, 45.04], [-7.96, 5.26, 44.27], [1.01, 3.45, 44.27], [-7.17, 6.9, 43.51], [1.37, 3.9, 42.04], [2.16, 5.54, 41.28], [-6.81, 7.34, 41.28], [-0.04, 1.75, 40.51], [-6.45, 7.79, 39.05], [-5.66, 9.43, 38.28], [0.32, 2.19, 38.28], [-7.87, 5.64, 37.52], [0.78, 2.86, 36.12], [1.55, 4.47, 35.28], [-7.39, 6.28, 35.38], [-0.58, 0.68, 34.57], [-6.8, 7.14, 33.22], [-6.16, 8.8, 32.24], [0.02, 1.58, 32.66], [-5.42, 10.46, 31.34]], "relaxed_positions_A": [[-5.98, 9.95, 6.61], [-4.49, 8.22, 7.56], [-5.98, 6.39, 8.27], [-4.48, 9.08, 9.74], [-5.98, 5.44, 10.55], [-4.48, 7.2, 11.38], [-5.98, 9.93, 12.81], [-4.49, 8.14, 13.64], [-5.98, 6.35, 14.47], [-4.49, 9.07, 15.91], [-5.98, 5.43, 16.74], [-4.49, 7.22, 17.56], [-5.98, 9.93, 19.0], [-4.49, 8.14, 19.83], [-5.98, 6.35, 20.66], [-4.49, 9.07, 22.1], [-5.98, 5.43, 22.93], [-4.49, 7.22, 23.76], [-5.98, 9.93, 25.2], [-4.5, 8.14, 26.03], [-6.0, 6.35, 26.83], [-4.48, 9.08, 28.32], [-5.97, 5.48, 29.03], [-4.56, 7.22, 30.02], [-5.98, 4.52, 6.61], [-4.49, 2.79, 7.56], [-2.98, 6.39, 8.27], [-4.48, 3.65, 9.74], [-2.99, 5.44, 10.55], [-1.49, 7.2, 11.38], [-5.98, 4.5, 12.81], [-1.5, 8.14, 13.64], [-2.99, 6.35, 14.47], [-4.49, 3.64, 15.91], [-2.99, 5.43, 16.74], [-1.5, 7.22, 17.56], [-5.98, 4.5, 19.0], [-1.5, 8.14, 19.83], [-2.99, 6.35, 20.66], [-4.49, 3.64, 22.1], [-2.99, 5.43, 22.93], [-1.5, 7.22, 23.76], [-5.99, 4.48, 25.18], [-4.48, 2.71, 26.02], [-3.0, 6.36, 26.82], [-4.5, 3.74, 28.22], [-3.04, 5.53, 29.04], [-1.52, 7.25, 29.71], [0.0, 4.52, 6.61], [1.5, 2.79, 7.56], [0.01, 0.96, 8.27], [1.5, 3.65, 9.74], [-8.97, 5.44, 10.55], [-7.47, 7.2, 11.38], [0.0, 4.5, 12.81], [1.5, 2.71, 13.64], [0.0, 0.93, 14.47], [1.5, 3.64, 15.91], [0.0, 0.0, 16.74], [-7.48, 7.22, 17.56], [0.0, 4.5, 19.0], [1.5, 2.71, 19.83], [0.0, 0.93, 20.66], [1.5, 3.64, 22.1], [0.0, 0.0, 22.93], [-7.48, 7.22, 23.76], [0.01, 4.48, 25.17], [1.5, 2.73, 26.02], [0.01, 0.92, 26.86], [1.52, 3.67, 28.3], [-8.9, 5.5, 29.1], [-7.44, 7.28, 29.93], [-2.99, 4.52, 6.61], [-1.5, 2.79, 7.56], [0.01, 6.39, 8.27], [-1.49, 3.65, 9.74], [0.01, 5.44, 10.55], [-1.49, 1.77, 11.38], [-2.99, 4.5, 12.81], [-1.5, 2.71, 13.64], [0.0, 6.35, 14.47], [-1.5, 3.64, 15.91], [0.0, 5.43, 16.74], [-1.5, 1.79, 17.56], [-2.99, 4.5, 19.0], [-1.5, 2.71, 19.83], [0.0, 6.35, 20.66], [-1.5, 3.64, 22.1], [0.0, 5.43, 22.93], [-1.5, 1.79, 23.76], [-2.99, 4.48, 25.18], [-1.5, 2.71, 26.03], [0.01, 6.33, 26.81], [-1.52, 3.73, 28.24], [-0.02, 5.45, 29.09], [-1.51, 1.77, 29.67], [-3.49, 2.36, 53.84], [-2.63, 3.99, 53.16], [0.42, 5.91, 53.09], [-1.78, 5.63, 52.48], [0.74, 6.4, 50.89], [-1.43, 2.59, 50.15], [-1.43, 6.19, 50.2], [-0.6, 4.21, 49.42], [-0.98, 6.85, 48.01], [-3.18, 3.06, 47.24], [-0.19, 4.87, 47.24], [-2.39, 4.7, 46.48], [0.17, 5.32, 45.01], [-2.03, 1.53, 44.25], [-2.04, 5.14, 44.25], [-1.25, 3.16, 43.48], [-1.68, 5.59, 42.02], [-0.89, 7.23, 41.25], [-0.89, 3.61, 41.25], [-3.09, 3.44, 40.49], [-0.53, 4.06, 39.02], [0.26, 5.69, 38.25], [-2.73, 3.88, 38.26], [-1.94, 1.9, 37.49], [-2.35, 4.6, 36.1], [-1.45, 6.15, 35.26], [-1.42, 2.62, 35.41], [-3.62, 2.39, 34.53], [-0.77, 3.67, 33.49], [-0.16, 4.62, 31.6], [-2.9, 3.34, 32.68], [-1.58, 2.21, 31.33], [-6.48, 4.17, 53.84], [-5.62, 5.79, 53.16], [-2.57, 7.72, 53.09], [-4.77, 7.44, 52.48], [-2.25, 8.21, 50.89], [-4.42, 4.4, 50.15], [-4.42, 8.0, 50.2], [-3.59, 6.02, 49.42], [-3.97, 8.66, 48.01], [-6.17, 4.87, 47.24], [-3.18, 6.68, 47.24], [-5.39, 6.51, 46.48], [-2.82, 7.13, 45.01], [-5.03, 3.34, 44.25], [-5.03, 6.95, 44.25], [-4.24, 4.97, 43.48], [-4.67, 7.4, 42.02], [-3.88, 9.04, 41.25], [-3.88, 5.42, 41.25], [-6.08, 5.25, 40.49], [-3.52, 5.86, 39.02], [-2.73, 7.5, 38.25], [-5.72, 5.69, 38.26], [-4.93, 3.71, 37.49], [-5.25, 6.42, 36.1], [-4.48, 8.01, 35.19], [-4.51, 4.38, 35.33], [-6.64, 4.21, 34.35], [-4.12, 5.14, 33.13], [-2.92, 6.63, 32.44], [-6.22, 5.13, 32.27], [-1.65, 7.94, 31.37], [-0.49, 0.55, 53.84], [0.36, 2.18, 53.16], [-5.57, 9.53, 53.09], [1.22, 3.82, 52.48], [-5.24, 10.02, 50.89], [-7.41, 6.2, 50.15], [1.56, 4.38, 50.2], [-6.58, 7.83, 49.42], [2.01, 5.04, 48.01], [-0.19, 1.25, 47.24], [-6.18, 8.49, 47.24], [0.6, 2.89, 46.48], [-5.82, 8.94, 45.01], [-8.02, 5.15, 44.25], [0.96, 3.33, 44.25], [-7.23, 6.78, 43.48], [1.31, 3.78, 42.02], [2.11, 5.42, 41.25], [-6.87, 7.23, 41.25], [-0.1, 1.63, 40.49], [-6.51, 7.67, 39.02], [-5.72, 9.31, 38.25], [0.26, 2.07, 38.26], [-7.93, 5.52, 37.49], [0.76, 2.79, 36.14], [1.51, 4.4, 35.25], [-7.41, 6.21, 35.37], [-0.61, 0.63, 34.55], [-6.78, 7.12, 33.29], [-6.12, 8.82, 32.35], [0.05, 1.56, 32.67], [-5.4, 10.48, 31.43]], "largest_force_eV_per_A": 0.031}, "notes_on_the_results": {"warnings": ["The joined cell has next to no gap in r²SCAN, so the offsets depend on how the states there are filled.", "The joined cell has rearranged, moving an atom of O in HgCdO₂ by 1.9 Å, and another search could end elsewhere.", "The crystals have begun to react or mix, and the values include that. These atoms have lost at least half of their shortest bonds to their own crystal, and are bonded to the other: 1 Hg of HgCdO₂ (from O to Ru)."]}, "run_times": ["structure search with the learned potential PET-MAD and D3 (192 atoms): 294 s on 16 vCPUs (AMD EPYC).", "r²SCAN+rVV10 potentials and edges of a bulk crystal in our DFT code, 2 runs (4 to 6 atoms): 4 to 9 s each on 16 vCPUs (AMD EPYC).", "HSE06 band edges of a bulk crystal in our DFT code, 2 runs (4 to 6 atoms): 6 to 8 s each on 16 vCPUs (AMD EPYC).", "r²SCAN+rVV10 relaxation of a slab in our DFT code, 3 runs (96 to 192 atoms): 138 to 1,258 s each on 16 vCPUs (AMD EPYC, Intel Xeon).", "r²SCAN+rVV10 single point of a slab in our DFT code, 3 runs (96 to 192 atoms): 70 to 328 s each on 16 vCPUs (Intel Xeon)."]}